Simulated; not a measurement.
{"title": "Ordered monolayers of R–SH (R = butyl) on bare Cu(100)", "method": "Plane-wave PAW DFT in VASP 6.6.1, at 0 K with no vibrations. rev-vdW-DF2 relaxed the structures, and r²SCAN+rVV10, optB88-vdW and BEEF-vdW are single points on those. The three vdW-DFs use VASP's recommended PAW datasets at 500 eV, and r²SCAN+rVV10 harder ones at 600 eV. The single points have real-space projectors, a dipole correction and on a metal a finer mesh of k-points than the relaxations. Smearing is Gaussian, of 0.15 eV on a metal and otherwise 0.03, and energies are extrapolated to none. At each density, rigid molecules with extended chains were packed from random starts, the learned potential PET-MAD-S with D3 relaxed and varied the best of those, and DFT relaxed the lowest few. The free molecule is the lowest of up to four conformers, with its chain extended. Where a layer seemed to lie too high it had a further start, which was built from a like layer with another tail or on a like face, or came from a longer search on the potential.", "known_errors": "This kind of calculation missed our marks against measured monolayers, each of which was compared at its measured density, or else at the one with the lowest energy per molecule. For 33 layers the change of work function was off by 0.5 to 0.6 eV (69 to 87%, by the functional), mostly too negative, which is about as poor as guessing one value. Only 8 of those were measured from a clean face, and there rev-vdW-DF2 was off by 0.4 eV (56%). The tilts of 22 were off by 23° (109%), mostly too large. The thicknesses of 13 were off by 18%, and the densities of 18 by 19%, both mostly too small. The energies are unchecked. A second, harder search of 55 random layers found a packing over 0.1 eV lower for 3 of them, by up to 0.3 eV (16%). It moved their changes of work function, which depend strongly on the packing, by about 0.14 eV (12%) on average, and by up to 1.6 eV. Finer k-points moved 16 layers' energies by at most 0.02 eV (0.3% on average). The layer is a perfect crystal with at most three molecules in its cell, on a flat face. So small a cell can space the heads unevenly, which overstates a layer's crowding. A real layer has disordered chains, domains and pinholes, and may rebuild the face, as thiolates do on Cu, Ag and Au by binding adatoms. The search started from the stated form of the head, with acidic protons free to move, so another form may be lower. No barrier to forming the layer, or to its falling apart, was calculated. The energies leave out the entropy that a gas loses on binding, and any solvent, so they don't by themselves say which density forms. ", "face": {"name": "bare Cu(100)", "made": "The slab was cut from the bulk crystal, with 4 atomic layers. The lowest 2 are held at the bulk's places. It keeps the lattice constants of r²SCAN+rVV10, and was relaxed again in each layer's own cell."}, "molecule": {"formula": "C₄H₁₀S", "smiles": "SCCCC", "R": "butyl"}, "equation": "R–SH → RS* + ½ H₂", "notation": "* marks what is on the face, and a negative energy is downhill from the clean face and the gas. A tilt is from the face's normal, and the thickness runs from the clean face's highest atom to each molecule's highest, both other than H, and is averaged over the cell's molecules. The change of work function is that of the vacuum level over the face, against that under the slab.", "layers": [{"molecules_per_nm²": 5.26, "area_per_molecule_Å²": 19.0, "molecules_in_the_cell": 2, "k_points": "6×9", "energy_of_the_equation_per_molecule_eV": {"rev-vdW-DF2": -1.65, "r²SCAN+rVV10": -1.93, "optB88-vdW": -1.74, "BEEF-vdW": -1.17}, "energy_per_area_in_rev-vdW-DF2_eV_per_nm²": -8.7, "change_of_work_function_eV": {"rev-vdW-DF2": -1.8, "r²SCAN+rVV10": -1.84, "optB88-vdW": -1.81, "BEEF-vdW": -1.62}, "work_function_of_the_clean_slab_eV": {"rev-vdW-DF2": 4.82, "r²SCAN+rVV10": 4.66, "optB88-vdW": 4.83, "BEEF-vdW": 4.74}, "tilt_of_each_tail_degrees": [27, 37], "thickness_Å": 6.4, "gauche_bonds_within_the_cell's_tails": 0, "each_molecule's_bonds_to_the_face_Å": ["S–Cu 2.27, S–Cu 2.28, S–Cu 2.51, S–Cu 2.72", "S–Cu 2.31, S–Cu 2.32, S–Cu 2.33, S–Cu 2.34"], "packings_relaxed_with_the_potential": 78, "DFT's_other_packings_above_it_eV_per_molecule": [0.01, 0.01, 0.03]}, {"molecules_per_nm²": 4.51, "area_per_molecule_Å²": 22.2, "molecules_in_the_cell": 2, "k_points": "5×7", "energy_of_the_equation_per_molecule_eV": {"rev-vdW-DF2": -1.69, "r²SCAN+rVV10": -1.96, "optB88-vdW": -1.8, "BEEF-vdW": -1.29}, "energy_per_area_in_rev-vdW-DF2_eV_per_nm²": -7.6, "change_of_work_function_eV": {"rev-vdW-DF2": -1.4, "r²SCAN+rVV10": -1.43, "optB88-vdW": -1.34, "BEEF-vdW": -1.23}, "work_function_of_the_clean_slab_eV": {"rev-vdW-DF2": 4.81, "r²SCAN+rVV10": 4.65, "optB88-vdW": 4.83, "BEEF-vdW": 4.73}, "tilt_of_each_tail_degrees": [46, 36], "thickness_Å": 6.0, "gauche_bonds_within_the_cell's_tails": 0, "each_molecule's_bonds_to_the_face_Å": ["S–Cu 2.30, S–Cu 2.32, S–Cu 2.34, S–Cu 2.35", "S–Cu 2.28, S–Cu 2.29"], "packings_relaxed_with_the_potential": 68, "DFT's_other_packings_above_it_eV_per_molecule": [0.02, 0.03]}, {"molecules_per_nm²": 3.94, "area_per_molecule_Å²": 25.4, "molecules_in_the_cell": 1, "k_points": "8×9", "energy_of_the_equation_per_molecule_eV": {"rev-vdW-DF2": -1.71, "r²SCAN+rVV10": -1.99, "optB88-vdW": -1.79, "BEEF-vdW": -1.29}, "energy_per_area_in_rev-vdW-DF2_eV_per_nm²": -6.7, "change_of_work_function_eV": {"rev-vdW-DF2": -1.62, "r²SCAN+rVV10": -1.67, "optB88-vdW": -1.59, "BEEF-vdW": -1.46}, "work_function_of_the_clean_slab_eV": {"rev-vdW-DF2": 4.81, "r²SCAN+rVV10": 4.66, "optB88-vdW": 4.82, "BEEF-vdW": 4.73}, "tilt_of_each_tail_degrees": [50], "thickness_Å": 5.5, "gauche_bonds_within_the_cell's_tails": 0, "each_molecule's_bonds_to_the_face_Å": ["S–Cu 2.31, S–Cu 2.32, S–Cu 2.37, S–Cu 2.50"], "packings_relaxed_with_the_potential": 58, "DFT's_other_packings_above_it_eV_per_molecule": [0.02, 0.04]}], "between_the_densities": {"molecules_per_nm²_with_the_lowest_energy_per_molecule": {"rev-vdW-DF2": 3.94, "r²SCAN+rVV10": 3.94, "optB88-vdW": 4.51, "BEEF-vdW": 3.94}, "one_density_is_within_0.05_eV_of_the_lowest_in_every_method": true, "energy_of_each_added_molecule_eV": {"from 3.94 to 4.51 per nm²": {"rev-vdW-DF2": -1.6, "r²SCAN+rVV10": -1.8, "optB88-vdW": -1.9, "BEEF-vdW": -1.3}, "from 4.51 to 5.26 per nm²": {"rev-vdW-DF2": -1.4, "r²SCAN+rVV10": -1.7, "optB88-vdW": -1.4, "BEEF-vdW": -0.5}}, "note": "An added molecule's energy is a small difference between two layers, which magnifies their errors several times."}, "structure_of_one_layer": {"molecules_per_nm²": 4.51, "cell_Å": [[-7.552, 2.518, 0.0], [-2.518, -5.035, 0.0], [0.0, 0.0, 30.0]], "atoms_Å": ["Cu -6.29 -1.26 1.00 held", "Cu -5.04 0.00 2.78 held", "Cu -3.78 1.27 4.68", "Cu -5.05 -2.55 6.47", "Cu -6.29 1.26 1.00 held", "Cu -7.55 -2.52 2.78 held", "Cu -6.30 -1.28 4.63", "Cu -5.08 0.03 6.46", "Cu -3.78 -1.26 1.00 held", "Cu -2.52 0.00 2.78 held", "Cu -3.78 -3.79 4.66", "Cu -2.49 -2.55 6.46", "Cu -3.78 1.26 1.00 held", "Cu -5.04 -2.52 2.78 held", "Cu -3.78 -1.26 4.59", "Cu -2.49 0.02 6.50", "Cu -1.26 -1.26 1.00 held", "Cu 0.00 0.00 2.78 held", "Cu -8.83 -1.25 4.62", "Cu -7.55 0.00 6.37", "Cu -3.78 -3.78 1.00 held", "Cu -2.52 -2.52 2.78 held", "Cu -1.26 -1.24 4.65", "Cu -0.01 -0.02 6.51", "Cu -8.81 -1.26 1.00 held", "Cu -7.55 0.00 2.78 held", "Cu -6.27 1.26 4.63", "Cu -7.53 -2.51 6.53", "S -3.80 -1.30 7.92", "C -3.77 -1.70 9.73", "C -5.08 -2.33 10.20", "C -5.06 -2.58 11.71", "C -6.35 -3.20 12.23", "H -3.56 -0.75 10.25", "H -2.91 -2.38 9.87", "H -5.92 -1.66 9.94", "H -5.24 -3.27 9.65", "H -4.20 -3.24 11.96", "H -4.87 -1.63 12.24", "H -7.22 -2.55 12.01", "H -6.32 -3.37 13.32", "H -6.55 -4.18 11.75", "S -8.82 -2.06 8.35", "C -9.01 -3.54 9.45", "C -10.02 -3.27 10.56", "C -10.23 -4.50 11.45", "C -11.18 -4.22 12.62", "H -8.01 -3.77 9.86", "H -9.32 -4.39 8.82", "H -9.69 -2.41 11.17", "H -10.99 -2.97 10.10", "H -10.62 -5.33 10.83", "H -9.25 -4.84 11.84", "H -10.78 -3.42 13.27", "H -11.33 -5.11 13.24", "H -12.17 -3.89 12.26"]}, "run_times": ["rev-vdW-DF2 relaxation of a molecule in VASP, with the learned potential PET-MAD-S choosing the steps, 2 runs (15 atoms): 190 to 277 s each on 32 vCPUs (AMD EPYC).", "single points of a molecule in VASP, in rev-vdW-DF2, optB88-vdW, BEEF-vdW (15 atoms): 207 s on 32 vCPUs (Intel Xeon).", "single points of a molecule in VASP, in r²SCAN+rVV10 (15 atoms): 176 s on 32 vCPUs (Intel Xeon).", "rev-vdW-DF2 relaxation of a molecule in VASP, with the learned potential PET-MAD-S choosing the steps (2 atoms): 160 s on 8 vCPUs (AMD EPYC).", "single points of a molecule in VASP, in rev-vdW-DF2, optB88-vdW, BEEF-vdW (2 atoms): 206 s on 8 vCPUs (AMD EPYC).", "single points of a molecule in VASP, in r²SCAN+rVV10 (2 atoms): 183 s on 8 vCPUs (AMD EPYC).", "search over packings with the learned potential PET-MAD-S and D3, 2 runs (52 to 56 atoms): 316 to 395 s each on 32 vCPUs (AMD EPYC, Intel Xeon).", "rev-vdW-DF2 relaxation in VASP, with the learned potential PET-MAD-S choosing the steps, 7 runs (52 to 56 atoms): 656 to 2,039 s each on 32 vCPUs (AMD EPYC).", "rev-vdW-DF2 relaxation in VASP, with the learned potential PET-MAD-S choosing the steps, 11 runs (16 to 30 atoms): 489 to 1,616 s each on 16 vCPUs (AMD EPYC, Intel Xeon).", "single points in VASP, in rev-vdW-DF2, optB88-vdW, BEEF-vdW, 3 runs (52 to 56 atoms): 1,123 to 2,261 s each on 32 vCPUs (AMD EPYC, Intel Xeon).", "single points in VASP, in rev-vdW-DF2, optB88-vdW, BEEF-vdW, 7 runs (16 to 30 atoms): 921 to 2,048 s each on 16 vCPUs (AMD EPYC, Intel Xeon).", "single points in VASP, in r²SCAN+rVV10, 6 runs (16 to 56 atoms): 610 to 1,864 s each on 32 vCPUs (AMD EPYC, Intel Xeon).", "single points in VASP, in rev-vdW-DF2, with spin, 2 runs (52 to 56 atoms): 471 to 656 s each on 32 vCPUs (AMD EPYC, Intel Xeon).", "search over packings with the learned potential PET-MAD-S and D3 (30 atoms): 171 s on 16 vCPUs (AMD EPYC).", "single points in VASP, in rev-vdW-DF2, with spin (30 atoms): 606 s on 16 vCPUs (AMD EPYC)."]}